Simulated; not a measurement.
{"formula": "Y3SnS2", "space_group": "P-3m1", "property": "Bader charges", "method": {"name": "r²SCAN, with Bader's analysis of the density", "program": "our DFT code", "known_error": "In our tests on over 100 crystals, our DFT code's and VASP's mean charges of an element differed by 0.01 e in the median, and by about 0.3 e at most, in perchlorates, where our DFT code's match a calculation with all the electrons."}, "notes": ["Sites are numbered by element in the order of the structure's list, and are given only where an element's atoms differ by 0.05 e or more.", "A Bader charge is not an oxidation state: in a salt it's usually smaller, and in an alloy it also counts how the atoms share the space.", "Our own script averages the atoms' charges, and gives any maximum of the density on a bond between two like atoms of a non-metal or metalloid to those atoms.", "Electrons between the atoms, as in an electride, count as an atom's unless the density has a maximum there.", "The values leave out spin–orbit coupling."], "caution": "The crystal's structure or ground state is in some doubt; see the notes after the results.", "values": {"mean_charges_e": {"Y": 1.69, "Sn": -1.68, "S": -1.7}, "charges_of_unlike_sites_e": {"Y1": 1.74, "Y2": 1.66}, "mean_basin_volumes_Å3": {"Y": 16.1, "Sn": 38.8, "S": 27.8}}, "structure": {"cell": {"a": 3.99, "c": 10.368}, "sites": [["Y", "1a", 0, 0, 0], ["Y", "2d", "1/3", "2/3", 0.3042], ["Sn", "1b", 0, 0, 0.5], ["S", "2d", "1/3", "2/3", 0.8477]], "relaxed_in": "r²SCAN", "starting_structure": "a guess, made by putting other elements into another crystal's structure, and relaxing or resizing it with learned potentials"}, "ground_state": {"method": "r²SCAN", "program": "our DFT code", "energy_above_hull_meV_per_atom": 86, "magnetic_order": "none"}, "notes_on_the_results": {"notes": ["The remaining notes are on the crystal's structure and ground state.", "Another structure of this formula, one built by analogy with a form of Y₃SiS₂, in space group Immm, lies 30 meV per atom below the crystal."]}, "run_times": {"this_property": ["Our DFT code, r²SCAN single point with Bader charges (6 atoms, 735 k-points): 16 s on 4 vCPUs (Intel Xeon)."]}}